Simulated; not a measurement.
{"formula": "La3AcZr4O14", "space_group": "R-3m", "property": "Bader charges", "method": {"name": "r²SCAN, with Bader's analysis of the density", "program": "our DFT code", "known_error": "In our tests on over 100 crystals, our DFT code's and VASP's mean charges of an element differed by 0.01 e in the median, and by about 0.3 e at most, in perchlorates, where our DFT code's match a calculation with all the electrons."}, "notes": ["A Bader charge is not an oxidation state: in a salt it's usually smaller, and in an alloy it also counts how the atoms share the space.", "Our own script averages the atoms' charges, and gives any maximum of the density on a bond between two like atoms of a non-metal or metalloid to those atoms.", "The values leave out spin–orbit coupling.", "The remaining notes are on the crystal's structure and ground state.", "The gap in r²SCAN is typically 20 to 30% too narrow, by our tests."], "values": {"mean_charges_e": {"La": 2.17, "Ac": 2.28, "Zr": 2.68, "O": -1.4}, "mean_basin_volumes_Å3": {"La": 18.4, "Ac": 20.7, "Zr": 10.2, "O": 14.6}}, "structure": {"cell": {"a": 7.681, "c": 18.821}, "sites": [["La", "9d", 0.5, 0, 0.5], ["Ac", "3a", 0, 0, 0], ["Zr", "3b", 0, 0, 0.5], ["Zr", "9e", 0.5, 0, 0], ["O", "6c", 0, 0, 0.1288], ["O", "18h", 0.137, 0.863, 0.4435], ["O", "18h", 0.1364, 0.8636, 0.694]], "relaxed_in": "r²SCAN", "starting_structure": "a guess, made by putting other elements into another crystal's structure, and relaxing or resizing it with learned potentials"}, "ground_state": {"method": "r²SCAN", "program": "our DFT code", "energy_above_hull_meV_per_atom": 0, "magnetic_order": "none"}, "run_times": {"this_property": ["Our DFT code, r²SCAN single point with Bader charges (22 atoms, 5×5×5 k-mesh): 46 s on 4 vCPUs (Intel Xeon)."]}}